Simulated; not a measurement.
{"formula": "FrAs2", "space_group": "C2/m", "property": "orbital make-up of the electronic states", "method": {"name": "r²SCAN+rVV10, with Löwdin's projections of the states", "program": "our DFT code", "known_error": "In our tests on 61 crystals, our DFT code and VASP agreed within 0.05 eV on a centre and 1 point on a share nine times in ten, but another choice of orbitals often changes a share by 10 to 60% of itself, and typically moves a centre by 0.1 eV, or by 0.3 for an early metal's d and 0.7 for a metal's p."}, "notes": ["Our DFT code projects the states on free atoms' orbitals, made orthogonal by Löwdin's method, and our own script averages over energy, so counts and shares are approximate.", "A shell's centre is the mean energy of the middle 80% of its filled states, over all its element's atoms, and its marks are the means around their 10% and 90% points. Its count includes its share of the bonds, so a formally empty shell has one too.", "Energies are from the valence-band top, and states are counted down to −17 eV. A shell may have gaps between its marks, so its centre is a mean and needn't be a level. Weight in a distant band can pull a mark far out, and the centre too.", "The shares of the highest filled and the lowest empty state are means over any states that are degenerate with them. Those within 0.3 eV can differ, since a flatter band nearby can outweigh that state.", "The rest of the states lies in shells that aren't named, such as most elements' outer s, or in no orbital, as between the atoms. Most metals' empty p shells aren't projected on, so their neighbours' counts and shares take in part of that weight.", "The values leave out spin–orbit coupling.", "The remaining notes are on the crystal's structure and ground state.", "Nearly all the compounds of Fr from which the hull is built are copies of like elements' compounds, so a missing competing phase is likelier than usual."], "caution": "The crystal's structure or ground state is in some doubt; see the notes after the results.", "values": {"filled_shells": {"As 4s": {"electrons_per_atom": 1.7, "centre_eV": -10.76, "lower_mark_eV": -13.8, "upper_mark_eV": -5.7}, "As 4p": {"electrons_per_atom": 3.6, "centre_eV": -3.06, "lower_mark_eV": -8.1, "upper_mark_eV": -0.8}}, "shares_within_0.3_eV_of_the_valence_band_top_percent": {"As 4p": 88, "the rest": 11}, "shares_within_0.3_eV_of_the_conduction_band_bottom_percent": {"As 4p": 58, "As 4s": 22, "the rest": 20}, "shares_of_the_highest_filled_state_percent": {"As 4p": 91, "the rest": 9}, "shares_of_the_lowest_empty_state_percent": {"As 4p": 46, "As 4s": 26, "the rest": 28}}, "structure": {"cell": {"a": 14.16, "b": 3.746, "c": 8.238, "beta": 108.1}, "sites": [["Fr", "4i", 0.1657, 0, 0.2023], ["As", "4i", 0.0834, 0, 0.6076], ["As", "4i", 0.4373, 0, 0.2112]], "relaxed_in": "r²SCAN+rVV10", "starting_structure": "a guess, made by putting other elements into another crystal's structure, with its cell estimated from like compounds, by learned potentials and a fit to DFT's volumes"}, "ground_state": {"method": "r²SCAN+rVV10", "program": "our DFT code", "energy_above_hull_meV_per_atom": 37, "magnetic_order": "none"}, "notes_on_the_results": {"notes": ["The remaining notes are on the crystal's structure and ground state.", "At its size, the gap in r²SCAN+rVV10 is typically 20 to 40% too narrow, by our tests, and can be under half the real one."]}, "run_times": {"this_property": ["Our DFT code, r²SCAN+rVV10 single point with density of states (6 atoms, 256 k-points, 1,575-point k-mesh for the density of states): 18 s on 16 vCPUs (AMD EPYC)."]}}